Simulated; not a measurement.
{"material": "P2₁/c MoO₂(010) on R-3c TeO₃(0001)", "family": "metals on semiconductors and insulators", "design": {"substrate": "TeO3", "film": "MoO2", "fit": 1}, "method": "One abrupt interface between two stoichiometric slabs in vacuum, at 0 K, with the film strained to the substrate. Each crystal was relaxed beforehand in r²SCAN+rVV10 in VASP. The learned potential PET-MAD ranked its faces and endings, and with D3 chose the arrangement, and but for a ferromagnet set the film's thinning and inner displacements and each slab's far face, which DFT holds as they are. r²SCAN+rVV10 in our DFT code (PAW, 480 eV, dipole correction) relaxed up to 6 Å on each side of the interface, and the same atoms of each slab alone, for up to three pairs of endings. The values are those of the pair with the highest work of separation less what its two cuts cost in the potential. Band edges are those of the unstrained bulk crystals in HSE06, plus any spin–orbit shift from r²SCAN in VASP, lined up by the atoms' potentials in each slab's middle, and followed to the interface along any field there.", "check_against_measurements": {"summary": "The barriers were compared with published measurements on 249 pairs, whatever face was measured and with a pair's two barriers related by its measured gap, and were 0.45 eV off for electrons and 0.53 for holes (root mean square), with the largest misses on wide gaps. Their differences between two substrates under one metal beat predicting none, though for electrons only narrowly without the gaps of over 5 eV, but those between two metals on one substrate didn't: they were 0.44 eV off against 0.38, though 70% of those measured at 0.2 eV or more had the right sign. The works were compared with those of 62 pairs, mostly from liquid drops on ceramics or glass and then raised by 28% (the median by which the solid metals' calculated surface energies exceed their liquids' measured surface tensions), and were 0.76 J/m² too high on average, most of all on nitrides, SiC and diamond, and their differences were worse than predicting none (1.04 against 0.54 J/m²). The dipole is unchecked. Where two metals' barriers were calculated to differ by 0.65 eV or more, the measured difference was typically a third of that, so a ranking of metals is the calculation's, and may not hold in real contacts. The 25 electron barriers that were calculated at 0.6 eV or less, with 1.5 eV or more for holes, were 0.5 eV too low on average. About a fifth of the library was added after this comparison: most of its magnets, ordered alloys and semimetals, every crystal of over 24 atoms, and those with Pr, Nd or a noble gas. Eleven electron barriers with those metals, seven of them Cr's, were then 0.77 eV off, or 0.43 without Cr on BN, which was 2.2 eV too low. Three more were stopped unfinished.", "properties": {"electron barrier": {"bar": "missed, with an error in a change of substrate of 0.63 eV, against a bar of 0.40 and 1.31 for predicting no change", "least_change_taken_as_resolved": "0.65 eV"}, "hole barrier": {"bar": "missed, with an error in a change of substrate of 0.80 eV, against a bar of 0.40 and 1.71 for predicting no change", "least_change_taken_as_resolved": "0.8 eV"}}, "failed": {"a barrier's change between two metals on one substrate": "an error of 0.44 eV, against a bar of 0.40 and 0.38 for predicting no change", "work of separation": "an error in a change of 1.04 J/m², against a bar of 0.45 and 0.54 for predicting no change"}}, "warnings": ["Nothing tests whether the two crystals would react, or whether this interface could be grown. Other faces, endings or oxygen contents can give very different values."], "caution": "Some of these results are doubtful; see the notes after them.", "substrate": {"formula": "TeO3", "space_group": "R-3c", "lattice_lengths_A": [4.883, 4.883, 13.041], "face": "(0001)", "cells_in_the_ending": 2, "outer_planes_before_relaxing": "O₃, Te₂ at 1.1 Å, O₆ at 2.2 Å", "hse06_gap_eV": 3.15, "spin_orbit_coupling_included": true, "bare_ionisation_energy_eV": 11.21, "bare_electron_affinity_eV": 8.06}, "film": {"formula": "MoO2", "space_group": "P2_1/c", "lattice_lengths_A": [5.534, 4.865, 5.636], "face": "(010)", "cells_in_the_ending": 1, "outer_planes_before_relaxing": "O₂, Mo₂ at 1.1 Å, O₂ at 2.1 Å, O₂ at 2.5 Å", "bare_work_function_eV": 6.08}, "fit": "3 cells of MoO₂(010) on 4 of TeO₃(0001), with [201] along [11-20], in 82.6 Å² and 234 atoms; the film is strained by +2.2% and +0.0% in the plane and −1.3% along its normal", "values": {"electron_barrier_eV": -0.29, "hole_barrier_eV": 3.44, "work_of_separation_J_per_m2": 4.1, "shortest_distance_across_A": 1.71, "interface_dipole_eV": -1.69}, "standard_errors": {"electron_barrier_eV": 0.29, "hole_barrier_eV": 0.29}, "definitions": {"electron_barrier_eV": "The substrate's conduction edge less the Fermi level.", "hole_barrier_eV": "The Fermi level less the substrate's valence edge.", "work_of_separation_J_per_m2": "The energy to part the interface into two relaxed slabs, with the film still strained.", "shortest_distance_across_A": "The shortest distance between an atom of the substrate and one of the film.", "interface_dipole_eV": "How far joining raises the film's levels against the substrate's, from where a common vacuum level puts them.", "standard_errors": "Rough allowances for tied endings, a field in a slab or charge in r²SCAN's bands. They aren't statistical, and leave out the method's own error."}, "search": ["the learned potential PET-MAD, with D3's dispersion, relaxed 120 placings of 2 pairs of endings, and has a work of separation of 4.24 J/m² for this one", "TeO₃(0001) is made neutral by a partly filled outer plane, and ends, before relaxing and in 2 cells of its face, in O₃, Te₂ at 1.1 Å, O₆ at 2.2 Å", "MoO₂ ends, before relaxing and in one cell of its face, in O₂, Mo₂ at 1.1 Å, O₂ at 2.1 Å, O₂ at 2.5 Å"], "other_endings": [], "bonding": "shortest distance across 1.71 Å (Mo–O, the film's atom first); contacts within 1.17 times their covalent radii and 0.7 Å of both atoms' shortest: Mo–O 8.5 per nm² at 1.71–2.00 Å", "structure": {"cell_A": [[-4.883, 8.458, 0.0], [-4.883, -8.458, 0.0], [0.0, 0.0, 48.0]], "symbols": "O O O Te Te O O O O O O Te Te O O O O O O Te Te O O O O O O Te Te O O O O O O Te Te O O O O O O Te Te O O O O O O Te Te O O O O O O Te Te O O O O O O Te Te O O O O O O Te Te O O O O O O Te Te O O O O O O Te Te O O O O O O Te Te O O O O O O Te Te O O O O O O Te Te O O O O O O Te Te O O O O O O Te Te O O O O O O Te Te O O O O O Mo Mo O O O O Mo Mo O O O O Mo Mo O O O O Mo Mo O O O O Mo Mo O O O O Mo Mo O O O O Mo Mo O O O O Mo Mo O O O O Mo Mo O O O O Mo Mo O O O O Mo Mo O O O O Mo Mo O O O O Mo Mo O O O O Mo Mo O O O O Mo Mo O O", "substrate_atoms": 144, "positions_from_the_learned_potential_A": [[-0.73, 0.32, 7.95], [-4.53, -7.33, 7.75], [-5.44, -2.26, 7.38], [-4.75, -2.86, 8.93], [-7.47, 1.42, 8.92], [-5.72, -1.55, 10.0], [-8.05, -0.12, 9.86], [-5.76, 1.49, 9.94], [-0.87, -1.47, 10.05], [-3.13, -0.13, 9.79], [-3.25, -2.72, 10.12], [-7.31, -1.47, 11.1], [-2.43, -1.38, 11.19], [-6.47, 2.91, 12.18], [-4.15, 1.36, 12.19], [-6.47, -0.1, 12.18], [-4.03, -1.31, 12.21], [-1.7, -2.81, 12.23], [-1.59, -0.03, 12.21], [-7.31, 4.23, 13.33], [-4.9, -0.0, 13.33], [-3.32, -2.93, 14.42], [-5.57, -1.41, 14.42], [-3.32, 0.11, 14.42], [-5.76, 1.3, 14.42], [-8.01, 2.82, 14.42], [-8.2, 0.11, 14.42], [-4.88, -2.82, 15.5], [-7.32, 1.41, 15.5], [-4.01, 1.52, 16.59], [-1.76, 0.0, 16.59], [-4.01, -1.52, 16.59], [-1.56, -2.71, 16.59], [-6.64, 0.0, 16.59], [-6.45, 2.71, 16.59], [-7.32, -1.41, 17.68], [-2.44, -1.41, 17.68], [-8.2, -0.11, 18.76], [-3.13, -2.82, 18.76], [-0.88, -1.3, 18.76], [-3.32, -0.11, 18.76], [-5.57, 1.41, 18.76], [-5.76, -1.3, 18.76], [-2.44, -4.23, 19.85], [-4.88, 0.0, 19.85], [-1.56, 0.11, 20.94], [-6.64, 2.82, 20.94], [-8.89, 1.3, 20.94], [-6.45, 0.11, 20.94], [-4.2, -1.41, 20.94], [-4.01, 1.3, 20.94], [-4.88, -2.82, 22.01], [-7.33, 1.41, 22.01], [-5.71, -1.49, 23.18], [-8.06, 0.01, 23.16], [-5.76, 1.47, 23.18], [-5.71, 6.98, 23.16], [-3.18, 0.02, 23.17], [-3.3, -2.77, 23.16], [-7.33, -1.43, 24.19], [-2.43, -1.41, 24.18], [-6.42, 2.87, 25.45], [-4.14, 1.49, 25.42], [-6.54, -0.1, 25.41], [-3.97, -1.39, 25.4], [-1.68, -2.75, 25.41], [-1.65, -0.08, 25.41], [-2.44, -4.2, 26.39], [-4.88, -0.0, 26.35], [-5.56, -1.41, 28.43], [-5.65, 1.43, 28.37], [-8.3, 0.01, 28.82], [-3.17, -3.91, 7.95], [-2.09, -3.1, 7.75], [-3.0, 1.97, 7.38], [-2.31, 1.37, 8.93], [-5.03, 5.65, 8.92], [-3.27, 2.68, 10.0], [-5.61, 4.11, 9.86], [-3.31, 5.72, 9.94], [-3.31, -5.7, 10.05], [-5.57, -4.36, 9.79], [-5.7, -6.95, 10.12], [-4.87, 2.76, 11.1], [-4.87, -5.61, 11.19], [-8.91, -1.32, 12.18], [-6.59, -2.87, 12.19], [-4.03, 4.13, 12.18], [-6.47, -5.54, 12.21], [-4.14, -7.04, 12.23], [-4.03, -4.25, 12.21], [-9.75, -0.0, 13.33], [-2.46, 4.23, 13.33], [-0.88, 1.3, 14.42], [-3.13, 2.82, 14.42], [-5.76, -4.12, 14.42], [-3.32, 5.53, 14.42], [-5.57, 7.05, 14.42], [-5.76, 4.34, 14.42], [-2.44, 1.41, 15.5], [-4.88, 5.64, 15.5], [-6.45, -2.71, 16.59], [-4.2, -4.23, 16.59], [-1.56, 2.71, 16.59], [-4.01, -6.94, 16.59], [-4.2, 4.23, 16.59], [-4.01, 6.94, 16.59], [-4.88, 2.82, 17.68], [-4.88, -5.64, 17.68], [-5.76, 4.12, 18.76], [-5.57, -7.05, 18.76], [-3.32, -5.53, 18.76], [-5.76, -4.34, 18.76], [-8.01, -2.82, 18.76], [-3.32, 2.93, 18.76], [-0.0, 0.0, 19.85], [-2.44, 4.23, 19.85], [-4.01, -4.12, 20.94], [-4.2, 7.05, 20.94], [-6.45, 5.53, 20.94], [-4.01, 4.34, 20.94], [-1.76, 2.82, 20.94], [-6.45, -2.93, 20.94], [-2.44, 1.41, 22.01], [-4.88, 5.64, 22.01], [-3.28, 2.75, 23.16], [-5.64, 4.25, 23.15], [-3.3, 5.68, 23.15], [-8.16, 2.75, 23.16], [-5.63, -4.21, 23.17], [-0.87, 1.47, 23.17], [-4.89, 2.84, 24.19], [-4.88, -5.62, 24.19], [-8.87, -1.39, 25.39], [-6.58, -2.76, 25.45], [-4.08, 4.16, 25.37], [-6.41, -5.6, 25.44], [-4.13, -6.98, 25.4], [-4.08, -4.31, 25.4], [-4.88, -8.45, 26.35], [-2.46, 4.22, 26.39], [-5.6, -6.96, 28.37], [-5.55, -4.18, 28.29], [-5.51, 4.23, 28.35], [-4.32, 0.09, 40.62], [-4.81, -2.79, 40.3], [-4.21, -6.9, 39.29], [-4.34, -4.29, 39.18], [-8.06, -0.02, 38.41], [-7.96, -2.75, 38.31], [-5.55, -1.35, 37.99], [-5.72, -4.28, 37.92], [-6.72, -0.16, 36.89], [-6.6, -2.65, 36.83], [-7.62, 1.46, 35.94], [-7.79, -1.45, 35.82], [-5.33, -0.03, 35.56], [-5.17, -2.77, 35.47], [-4.14, -6.88, 34.52], [-4.31, -4.39, 34.44], [-8.13, -0.03, 33.53], [-7.97, -2.77, 33.44], [-5.56, -1.36, 33.18], [-5.71, -4.26, 33.09], [-6.74, -0.14, 32.12], [-6.58, -2.66, 32.02], [-7.55, 1.44, 31.19], [-7.73, -1.42, 31.06], [-5.23, -0.01, 30.81], [-5.13, -2.79, 30.78], [-4.34, -6.9, 29.51], [-4.4, -4.32, 29.53], [-5.66, 6.99, 28.35], [-8.05, -2.78, 28.72], [-4.32, -5.55, 40.62], [-9.69, 0.03, 40.3], [-4.21, 4.38, 39.29], [-4.34, 6.99, 39.18], [-3.17, 2.79, 38.41], [-3.07, 0.07, 38.31], [-5.55, -6.99, 37.99], [-5.72, 7.0, 37.92], [-1.84, 2.66, 36.89], [-1.71, 0.17, 36.83], [-2.74, 4.27, 35.94], [-2.91, 1.37, 35.82], [-5.33, -5.67, 35.56], [-0.29, 0.04, 35.47], [-4.14, 4.4, 34.52], [-4.31, 6.89, 34.44], [-3.25, 2.79, 33.53], [-3.08, 0.05, 33.45], [-5.56, -6.99, 33.18], [-5.71, 7.02, 33.09], [-1.86, 2.67, 32.13], [-1.69, 0.16, 32.03], [-2.68, 4.27, 31.2], [-2.84, 1.37, 31.06], [-5.27, -5.65, 30.78], [-0.24, 0.04, 30.75], [-4.32, 4.36, 29.54], [-4.42, 6.94, 29.51], [-3.31, 2.83, 28.94], [-3.26, 0.05, 28.54], [-4.32, 5.73, 40.62], [-4.81, 2.85, 40.3], [-4.21, -1.26, 39.29], [-4.34, 1.35, 39.18], [-3.17, -2.84, 38.41], [-7.96, 2.89, 38.31], [-5.55, 4.28, 37.99], [-5.72, 1.36, 37.92], [-1.84, -2.98, 36.89], [-6.6, 2.99, 36.83], [-2.74, -1.36, 35.94], [-2.91, -4.27, 35.82], [-5.33, 5.61, 35.56], [-5.17, 2.86, 35.47], [-4.14, -1.24, 34.52], [-4.31, 1.25, 34.44], [-3.25, -2.85, 33.53], [-7.97, 2.86, 33.45], [-5.56, 4.28, 33.18], [-5.71, 1.38, 33.09], [-1.86, -2.97, 32.13], [-6.58, 2.98, 32.03], [-2.67, -1.37, 31.19], [-2.86, -4.26, 31.09], [-5.27, 5.62, 30.79], [-5.13, 2.87, 30.78], [-4.27, -1.27, 29.54], [-4.39, 1.32, 29.52], [-3.3, -2.8, 28.96], [-8.04, 2.85, 28.73]], "relaxed_positions_A": [[-0.73, 0.32, 7.95], [-4.53, -7.33, 7.75], [-5.44, -2.26, 7.38], [-4.75, -2.86, 8.93], [-7.47, 1.42, 8.92], [-5.72, -1.55, 10.0], [-8.05, -0.12, 9.86], [-5.76, 1.49, 9.94], [-0.87, -1.47, 10.05], [-3.13, -0.13, 9.79], [-3.25, -2.72, 10.12], [-7.31, -1.47, 11.1], [-2.43, -1.38, 11.19], [-6.47, 2.91, 12.18], [-4.15, 1.36, 12.19], [-6.47, -0.1, 12.18], [-4.03, -1.31, 12.21], [-1.7, -2.81, 12.23], [-1.59, -0.03, 12.21], [-7.31, 4.23, 13.33], [-4.9, -0.0, 13.33], [-3.32, -2.93, 14.42], [-5.57, -1.41, 14.42], [-3.32, 0.11, 14.42], [-5.76, 1.3, 14.42], [-8.01, 2.82, 14.42], [-8.2, 0.11, 14.42], [-4.88, -2.82, 15.5], [-7.32, 1.41, 15.5], [-4.01, 1.52, 16.59], [-1.76, 0.0, 16.59], [-4.01, -1.52, 16.59], [-1.56, -2.71, 16.59], [-6.64, 0.0, 16.59], [-6.45, 2.71, 16.59], [-7.32, -1.41, 17.68], [-2.44, -1.41, 17.68], [-8.2, -0.11, 18.76], [-3.13, -2.82, 18.76], [-0.88, -1.3, 18.76], [-3.32, -0.11, 18.76], [-5.57, 1.41, 18.76], [-5.76, -1.3, 18.76], [-2.44, -4.23, 19.85], [-4.88, 0.0, 19.85], [-1.56, 0.11, 20.94], [-6.64, 2.82, 20.94], [-8.89, 1.3, 20.94], [-6.45, 0.11, 20.94], [-4.2, -1.41, 20.94], [-4.01, 1.3, 20.94], [-4.88, -2.82, 22.03], [-7.33, 1.41, 22.03], [-5.74, -1.52, 23.16], [-8.03, -0.01, 23.14], [-5.77, 1.51, 23.17], [-5.73, 6.96, 23.14], [-3.15, 0.0, 23.15], [-3.3, -2.74, 23.14], [-7.33, -1.43, 24.22], [-2.43, -1.42, 24.21], [-6.4, 2.91, 25.44], [-4.16, 1.47, 25.38], [-6.51, -0.11, 25.36], [-3.97, -1.38, 25.36], [-1.69, -2.77, 25.37], [-1.62, -0.1, 25.37], [-2.42, -4.19, 26.44], [-4.88, -0.01, 26.37], [-5.59, -1.41, 28.29], [-5.68, 1.43, 28.21], [-8.32, 0.01, 28.54], [-3.17, -3.91, 7.95], [-2.09, -3.1, 7.75], [-3.0, 1.97, 7.38], [-2.31, 1.37, 8.93], [-5.03, 5.65, 8.92], [-3.27, 2.68, 10.0], [-5.61, 4.11, 9.86], [-3.31, 5.72, 9.94], [-3.31, -5.7, 10.05], [-5.57, -4.36, 9.79], [-5.7, -6.95, 10.12], [-4.87, 2.76, 11.1], [-4.87, -5.61, 11.19], [-8.91, -1.32, 12.18], [-6.59, -2.87, 12.19], [-4.03, 4.13, 12.18], [-6.47, -5.54, 12.21], [-4.14, -7.04, 12.23], [-4.03, -4.25, 12.21], [-9.75, -0.0, 13.33], [-2.46, 4.23, 13.33], [-0.88, 1.3, 14.42], [-3.13, 2.82, 14.42], [-5.76, -4.12, 14.42], [-3.32, 5.53, 14.42], [-5.57, 7.05, 14.42], [-5.76, 4.34, 14.42], [-2.44, 1.41, 15.5], [-4.88, 5.64, 15.5], [-6.45, -2.71, 16.59], [-4.2, -4.23, 16.59], [-1.56, 2.71, 16.59], [-4.01, -6.94, 16.59], [-4.2, 4.23, 16.59], [-4.01, 6.94, 16.59], [-4.88, 2.82, 17.68], [-4.88, -5.64, 17.68], [-5.76, 4.12, 18.76], [-5.57, -7.05, 18.76], [-3.32, -5.53, 18.76], [-5.76, -4.34, 18.76], [-8.01, -2.82, 18.76], [-3.32, 2.93, 18.76], [0.0, 0.0, 19.85], [-2.44, 4.23, 19.85], [-4.01, -4.12, 20.94], [-4.2, 7.05, 20.94], [-6.45, 5.53, 20.94], [-4.01, 4.34, 20.94], [-1.76, 2.82, 20.94], [-6.45, -2.93, 20.94], [-2.44, 1.41, 22.03], [-4.88, 5.64, 22.03], [-3.31, 2.72, 23.15], [-5.61, 4.24, 23.14], [-3.31, 5.71, 23.14], [-8.18, 2.73, 23.14], [-5.6, -4.21, 23.16], [-0.88, 1.51, 23.16], [-4.89, 2.84, 24.22], [-4.87, -5.62, 24.22], [-8.87, -1.37, 25.38], [-6.61, -2.77, 25.44], [-4.05, 4.13, 25.35], [-6.39, -5.56, 25.42], [-4.15, -6.99, 25.36], [-4.04, -4.34, 25.38], [-4.88, -8.45, 26.39], [-2.44, 4.22, 26.45], [-5.62, -6.95, 28.24], [-5.57, -4.17, 28.08], [-5.55, 4.23, 28.19], [-4.34, 0.1, 40.45], [-4.83, -2.79, 40.12], [-4.23, -6.89, 39.11], [-4.36, -4.28, 39.0], [-8.08, -0.02, 38.24], [-7.98, -2.75, 38.13], [-5.57, -1.35, 37.82], [-5.74, -4.27, 37.74], [-6.74, -0.16, 36.72], [-6.62, -2.65, 36.66], [-7.64, 1.46, 35.77], [-7.81, -1.45, 35.65], [-5.35, -0.02, 35.39], [-5.19, -2.77, 35.3], [-4.16, -6.87, 34.34], [-4.33, -4.38, 34.27], [-8.14, -0.02, 33.36], [-8.0, -2.76, 33.26], [-5.57, -1.36, 32.99], [-5.74, -4.27, 32.91], [-6.76, -0.14, 31.94], [-6.61, -2.66, 31.85], [-7.59, 1.42, 30.98], [-7.75, -1.41, 30.85], [-5.23, 0.01, 30.65], [-5.17, -2.79, 30.6], [-4.33, -6.9, 29.38], [-4.43, -4.31, 29.36], [-5.68, 6.98, 28.16], [-8.08, -2.81, 28.51], [-4.34, -5.54, 40.45], [-9.71, 0.03, 40.12], [-4.23, 4.39, 39.11], [-4.36, 6.99, 39.0], [-3.19, 2.8, 38.24], [-3.09, 0.07, 38.13], [-5.57, -6.99, 37.82], [-5.74, 7.01, 37.74], [-1.86, 2.66, 36.72], [-1.73, 0.17, 36.66], [-2.76, 4.28, 35.77], [-2.93, 1.37, 35.65], [-5.35, -5.66, 35.39], [-0.31, 0.05, 35.3], [-4.16, 4.4, 34.34], [-4.33, 6.89, 34.27], [-3.26, 2.79, 33.36], [-3.11, 0.06, 33.26], [-5.56, -7.0, 32.99], [-5.74, 7.01, 32.91], [-1.88, 2.68, 31.95], [-1.71, 0.16, 31.85], [-2.72, 4.25, 31.01], [-2.86, 1.38, 30.86], [-5.26, -5.62, 30.62], [-0.27, 0.04, 30.57], [-4.34, 4.34, 29.4], [-4.43, 6.93, 29.35], [-3.32, 2.83, 28.71], [-3.32, 0.04, 28.3], [-4.34, 5.74, 40.45], [-4.83, 2.85, 40.12], [-4.23, -1.25, 39.11], [-4.36, 1.36, 39.0], [-3.19, -2.84, 38.24], [-7.98, 2.89, 38.13], [-5.57, 4.29, 37.82], [-5.74, 1.37, 37.74], [-1.86, -2.98, 36.72], [-6.62, 2.99, 36.66], [-2.76, -1.36, 35.77], [-2.93, -4.27, 35.65], [-5.35, 5.61, 35.39], [-5.19, 2.87, 35.3], [-4.16, -1.23, 34.34], [-4.33, 1.26, 34.27], [-3.26, -2.84, 33.37], [-8.0, 2.87, 33.26], [-5.57, 4.27, 32.99], [-5.75, 1.37, 32.92], [-1.88, -2.96, 31.95], [-6.61, 2.97, 31.85], [-2.7, -1.38, 31.0], [-2.89, -4.25, 30.89], [-5.27, 5.63, 30.64], [-5.17, 2.86, 30.6], [-4.3, -1.28, 29.41], [-4.41, 1.33, 29.36], [-3.3, -2.81, 28.72], [-8.08, 2.87, 28.5]], "largest_force_eV_per_A": 0.069}, "notes_on_the_results": {"known_limit": "The crystals have begun to react or mix, which the values include, where atoms have lost at least half of their shortest bonds to their own crystal and are bonded to the other: 3 O of TeO₃ (from Te to Mo). Against measurements of liquid metals on crystals with a gap, this method's works of separation did worse than predicting no change. They are those of ideal, clean faces, and can be many times the measured ones, above all on diamond, SiC and nitrides. Our DFT code often warns that a k-mesh, which is shifted off Γ, lacks the crystal's symmetry. For 107 bulk crystals with that warning, the HSE06 gaps were within 0.1 eV of VASP's. Its effect on the slabs is untested.", "warnings": ["Alone, the slab of TeO₃ carries a field, by which its bare levels were moved 0.30 eV.", "Alone, the slab of TeO₃ has states deep in its gap, as a face that isn't fully reconstructed does. Its bare levels, the dipole and the work may therefore be far from a real surface's.", "The Fermi level has reached r²SCAN's own conduction band, whose carriers hold it back, so the barriers are less sure. The edges are read just behind the relaxed atoms.", "A negative barrier's size isn't reliable, since the edges were corrected after the charge had settled, and the k-mesh misses the band's extremum. It means that there is little or no barrier, and that the other is about the gap.", "The interface has rearranged, moving an atom of O in TeO₃ by 3.0 Å and an atom of O in MoO₂ by 2.8 Å. The work includes that, and another search could end elsewhere."]}, "run_times": ["structure search with the learned potential PET-MAD and D3 (234 atoms): 1,534 s on 16 vCPUs (AMD EPYC).", "r²SCAN+rVV10 potentials and edges of a bulk crystal in our DFT code (8 atoms): 7 s on 16 vCPUs (Intel Xeon).", "HSE06 band edges of a bulk crystal in our DFT code (8 atoms): 11 s on 16 vCPUs (AMD EPYC).", "r²SCAN+rVV10 relaxation of a slab in our DFT code, 3 runs (90 to 234 atoms): 150 to 578 s each on 16 vCPUs (AMD EPYC).", "r²SCAN+rVV10 single point of a slab in our DFT code (234 atoms): 375 s on 60 vCPUs (AMD EPYC).", "r²SCAN+rVV10 single point of a slab in our DFT code, 2 runs (90 to 144 atoms): 67 to 164 s each on 16 vCPUs (AMD EPYC)."]}